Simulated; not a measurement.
{"formula": "MgTe3O8", "space_group": "C2/c", "property": "band gap", "method": {"name": "HSE06, without phonons or spin–orbit coupling, but for the values that name the coupling", "program": "dft", "known_error": "In our tests on 150 semiconductors to which it gave 1 to 4 eV, HSE06 missed the measured gap by 0.3 eV on average, and was up to about 1 eV too narrow in ionic ones."}, "notes": ["The change that spin–orbit coupling makes to the gap is from HSE06 made self-consistent with it.", "Coordinates of k are in the reciprocal axes of the conventional cell."], "caution": "The crystal's structure or ground state is in some doubt; see the notes after the results.", "values": {"band_gap_eV": 3.53, "gap_type": "indirect", "valence_top_at": "zone-boundary point k = (0.5, 0.5, −0.5)", "conduction_bottom_at": "zone-boundary point k = (1, 0, 0)", "least_direct_gap_eV": 3.64, "least_direct_gap_at": "zone-boundary point k = (1, 0, 0)", "band_gap_with_spin_orbit_eV": 3.48, "least_direct_gap_with_spin_orbit_eV": 3.6}, "structure": {"cell": {"a": 12.294, "b": 5.383, "c": 10.07, "beta": 116.57}, "sites": [["Mg", "4e", 0, 0.457, 0.25], ["Te", "4a", 0, 0, 0], ["Te", "8f", 0.2199, 0.0758, 0.8608], ["O", "8f", 0.0759, 0.229, 0.6632], ["O", "8f", 0.1048, 0.1154, 0.4115], ["O", "8f", 0.1049, 0.2504, 0.1252], ["O", "8f", 0.1767, 0.3977, 0.9093]], "relaxed_in": "r²SCAN", "starting_structure": "a guess, made by putting other elements into another crystal's structure, and relaxing or resizing it with learned potentials"}, "ground_state": {"method": "r²SCAN", "program": "dft", "energy_above_hull_meV_per_atom": 50, "band_gap_eV": 2.78, "band_gap_with_spin_orbit_eV": 2.74, "magnetic_order": "none"}, "notes_on_the_results": {"notes": ["The remaining notes are on the crystal's structure and ground state.", "Learned potentials relaxed some other structures of this formula and put them higher, and DFT didn't calculate them, so one may still be lower."]}, "run_times": {"this_property": ["HSE06 single point with band energies, 2 runs (24 atoms): 17 s (12 k-points, bands at 3 k-points) and 31 s (30 k-points, bands at 6 k-points) on 16 vCPUs (AMD EPYC).", "HSE06+SOC single point with band energies (24 atoms, 12 k-points, bands at 3 k-points): 64 s on 32 vCPUs (AMD EPYC).", "Together these used 47 vCPU-minutes."]}}